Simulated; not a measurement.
{"material": "I4/mmm ZrAl₃(001) on P-3m1 Rb₂PtC₂(10-10)", "family": "metals on semiconductors and insulators", "design": {"substrate": "Rb2PtC2", "film": "ZrAl3", "fit": 1}, "method": "One abrupt interface between two stoichiometric slabs in vacuum, at 0 K, with the film strained to the substrate. Indices are on the axes of each space group's standard setting. Each crystal was relaxed beforehand in r²SCAN+rVV10 in VASP. The learned potential PET-MAD ranked its faces and endings, and with D3 chose the arrangement, and but for magnetic metals and some other magnets set the film's thinning and inner displacements and each slab's far face, which DFT holds as they are. r²SCAN+rVV10 in our DFT code (PAW, 480 eV, dipole correction) relaxed up to 6 Å on each side of the interface, and the same atoms of each slab alone, for up to three pairs of endings. The values are those of the pair with the highest work of separation less the cost of its two cuts, which is the potential's less what the bare slabs gain in DFT. Band edges are those of the unstrained bulk crystals in HSE06, plus any spin–orbit shift from r²SCAN in VASP, lined up by the atoms' potentials in each slab's middle, and followed to the interface along any field there.", "check_against_measurements": {"summary": "The barriers were compared with published measurements on 249 pairs, whatever face was measured and with a pair's two barriers related by its measured gap, and were 0.45 eV off for electrons and 0.53 for holes (root mean square), with the largest misses on wide gaps. Their differences between two substrates under one metal beat predicting none, though for electrons only narrowly without the gaps of over 5 eV, but those between two metals on one substrate didn't: they were 0.44 eV off against 0.38, though 70% of those measured at 0.2 eV or more had the right sign. The works were compared with those of 62 pairs, mostly from liquid drops on ceramics or glass and then raised by 28% (the median by which the solid metals' calculated surface energies exceed their liquids' measured surface tensions), and were 0.76 J/m² too high on average, most of all on nitrides, SiC and diamond, and their differences were worse than predicting none (1.04 against 0.54 J/m²). The dipole is unchecked. Where two metals' barriers were calculated to differ by 0.65 eV or more, the measured difference was typically a third of that, so a ranking of metals is the calculation's, and may not hold in real contacts. The 25 electron barriers that were calculated at 0.6 eV or less, with 1.5 eV or more for holes, were 0.5 eV too low on average. About a fifth of the library was added after this comparison: most of its magnets, ordered alloys and semimetals, every crystal of over 24 atoms, and those with Pr, Nd or a noble gas. Eleven electron barriers with those metals, seven of them Cr's, were then 0.77 eV off, or 0.43 without Cr on BN, which was 2.2 eV too low. Three more were stopped unfinished.", "properties": {"electron barrier": {"bar": "missed, with an error in a change of substrate of 0.63 eV, against a bar of 0.40 and 1.31 for predicting no change", "least_change_taken_as_resolved": "0.65 eV"}, "hole barrier": {"bar": "missed, with an error in a change of substrate of 0.80 eV, against a bar of 0.40 and 1.71 for predicting no change", "least_change_taken_as_resolved": "0.8 eV"}}, "failed": {"a barrier's change between two metals on one substrate": "an error of 0.44 eV, against a bar of 0.40 and 0.38 for predicting no change", "work of separation": "an error in a change of 1.04 J/m², against a bar of 0.45 and 0.54 for predicting no change"}}, "known_limit": "Against measurements of liquid metals on crystals with a gap, this method's works of separation did worse than predicting no change. They are those of ideal, clean faces, and can be many times the measured ones, above all on diamond, SiC and nitrides.", "warnings": ["Nothing tests how far the two crystals would react in time, or whether this interface could be grown. Other faces, endings or oxygen contents can give very different values."], "caution": "Some of these results are doubtful; see the notes after them.", "substrate": {"formula": "Rb2PtC2", "space_group": "P-3m1", "lattice_lengths_A": [5.352, 5.352, 5.191], "face": "(10-10)", "cells_in_the_ending": 1, "outer_planes_before_relaxing": "Rb, PtC₂ at 1.5 Å", "on_the_relaxed_bare_face": "each element's outermost atom lies at a depth of 0.0 Å for Rb, 1.4 Å for C and 1.4 Å for Pt", "hse06_gap_eV": 1.49, "r2scan_rvv10_gap_without_spin_orbit_coupling_eV": 1.19, "spin_orbit_coupling_included": true, "bare_ionisation_energy_eV": 1.96, "bare_electron_affinity_eV": 0.47}, "film": {"formula": "ZrAl3", "space_group": "I4/mmm", "lattice_lengths_A": [3.994, 3.994, 17.179], "face": "(001)", "cells_in_the_ending": 1, "outer_planes_before_relaxing": "ZrAl, Al₂ at 2.2 Å", "on_the_relaxed_bare_face": "each element's outermost atom lies at a depth of 0.0 Å for Al and 0.2 Å for Zr", "note": "The lattice lengths are the unstrained crystal's, and the bare levels the strained film's.", "bare_work_function_eV": 4.26}, "fit": "9 cells of ZrAl₃(001) on 5 of Rb₂PtC₂(10-10), with [100] along [1-21-6], in 138.9 Å² and 269 atoms; the film is strained by −0.1% and −3.1% in the plane and +1.0% along its normal", "values": {"electron_barrier_eV": 1.36, "hole_barrier_eV": 0.13, "work_of_separation_J_per_m2": 0.36, "shortest_distance_across_A": 3.68, "interface_dipole_eV": 2.43}, "standard_errors": {}, "definitions": {"electron_barrier_eV": "The substrate's conduction edge less the Fermi level.", "hole_barrier_eV": "The Fermi level less the substrate's valence edge.", "work_of_separation_J_per_m2": "The energy to part the interface into two relaxed slabs, with the film still strained.", "shortest_distance_across_A": "The shortest distance between an atom of the substrate and one of the film.", "interface_dipole_eV": "How far joining raises the film's levels against the substrate's, from where a common vacuum level puts them."}, "search": ["the learned potential PET-MAD, with D3's dispersion, relaxed 32 placings of 2 pairs of endings, and has a work of separation of 0.25 J/m² for this one", "Rb₂PtC₂ ends, before relaxing and in one cell of its face, in Rb, PtC₂ at 1.5 Å", "ZrAl₃ ends, before relaxing and in one cell of its face, in ZrAl, Al₂ at 2.2 Å"], "other_endings": ["in the same DFT with ZrAl₃ ending in Al₂, ZrAl at 2.2 Å, which ranks 0.02 J/m² behind: electron barrier 1.36 eV, hole barrier 0.13 eV, dipole +2.36 eV and work of separation 0.35 J/m², with a bare work function of 4.19 eV for ZrAl₃ and Al–Rb nearest across (its joined cell's furthest atom, of Rb, moved 0.24 Å; less sure, for a field in a slab)"], "bonding": "shortest distance across 3.68 Å (Al–Rb, the film's atom first); contacts within 1.17 times their covalent radii and 0.7 Å of both atoms' shortest: Al–Rb 1.4 per nm² at 3.68–3.94 Å, Zr–Rb 3.6 per nm² at 3.98–4.58 Å", "structure": {"cell_A": [[-10.381, 5.352, 0.0], [-5.191, -10.704, 0.0], [0.0, 0.0, 53.76]], "symbols": "Rb Pt C C Rb Rb Pt C C Rb Rb Pt C C Rb Rb Pt C C Rb Rb Pt C C Rb Rb Pt C C Rb Rb Pt C C Rb Rb Pt C C Rb Rb Pt C C Rb Rb Pt C C Rb Rb Pt C C Rb Rb Pt C C Rb Rb Pt C C Rb Rb Pt C C Rb Rb Pt C C Rb Rb Pt C C Rb Rb Pt C C Rb Rb Pt C C Rb Rb Pt C C Rb Rb Pt C C Rb Rb Pt C C Rb Rb Pt C C Rb Rb Pt C C Rb Rb Pt C C Rb Rb Pt C C Rb Al Al Al Zr Al Al Zr Al Al Al Al Zr Al Al Zr Al Al Al Al Zr Al Al Zr Al Al Al Al Zr Al Al Zr Al Al Al Al Zr Al Al Zr Al Al Al Al Zr Al Al Zr Al Al Al Al Zr Al Al Zr Al Al Al Al Zr Al Al Zr Al Al Al Al Zr Al Al Zr Al Al Al Al Zr Al Al Zr Al Al Al Al Zr Al Al Zr Al Al Al Al Zr Al Al Zr Al Al Al Al Zr Al Al Zr Al Al Al Al Zr Al Al Zr Al Al Al Al Zr Al Al Zr Al Al Al Al Zr Al Al Zr Al Al Al Al Zr Al Al Zr Al Al Al Al Zr Al Al Zr Al", "substrate_atoms": 125, "positions_from_the_learned_potential_A": [[-8.75, -2.68, 6.73], [-10.6, -5.36, 8.13], [-7.37, -5.36, 8.15], [-8.63, -5.36, 8.16], [-6.64, -2.68, 9.73], [-8.97, 0.0, 11.2], [-10.38, -2.68, 12.75], [-7.15, -2.68, 12.75], [-8.42, -2.68, 12.75], [-6.66, -5.35, 14.29], [-8.91, -2.68, 15.84], [-10.38, -5.35, 17.38], [-7.15, -5.35, 17.38], [-8.42, -5.35, 17.38], [-6.66, -2.68, 18.93], [-8.91, -0.0, 20.47], [-10.38, -2.68, 22.02], [-7.15, -2.68, 22.02], [-8.42, -2.68, 22.02], [-6.65, -5.35, 23.55], [-8.96, -2.66, 25.12], [-10.32, -5.35, 26.58], [-7.09, -5.35, 26.56], [-8.36, -5.35, 26.58], [-6.65, -2.72, 28.22], [-8.75, 2.68, 6.73], [-10.6, -0.01, 8.13], [-7.37, -0.0, 8.15], [-8.63, -0.0, 8.16], [-6.64, 2.67, 9.73], [-14.16, -5.35, 11.2], [-10.38, 2.68, 12.75], [-7.15, 2.68, 12.75], [-8.42, 2.68, 12.75], [-6.66, 0.0, 14.29], [-8.91, 2.68, 15.84], [-10.38, 0.0, 17.38], [-7.15, 0.0, 17.38], [-8.42, 0.0, 17.38], [-6.66, 2.68, 18.93], [-14.1, -5.35, 20.47], [-10.38, 2.68, 22.02], [-7.15, 2.68, 22.02], [-8.42, 2.68, 22.02], [-6.64, -0.0, 23.57], [-8.93, 2.68, 25.12], [-10.32, 0.02, 26.58], [-7.1, -0.0, 26.6], [-8.36, 0.0, 26.6], [-6.59, 2.68, 28.24], [-3.56, -2.68, 6.73], [-5.41, -5.36, 8.13], [-12.56, -0.0, 8.15], [-3.44, -5.36, 8.16], [-1.45, -2.68, 9.73], [-3.78, 0.0, 11.2], [-5.19, -2.68, 12.75], [-1.96, -2.68, 12.75], [-3.23, -2.68, 12.75], [-11.85, 0.0, 14.29], [-3.72, -2.68, 15.84], [-5.19, -5.35, 17.38], [-12.34, 0.0, 17.38], [-3.23, -5.35, 17.38], [-1.47, -2.68, 18.93], [-3.72, -0.0, 20.47], [-5.19, -2.68, 22.02], [-1.96, -2.68, 22.02], [-3.23, -2.68, 22.02], [-11.84, 0.01, 23.57], [-3.75, -2.66, 25.12], [-5.13, -5.35, 26.56], [-12.29, 0.03, 26.58], [-3.17, -5.34, 26.59], [-1.41, -2.6, 28.23], [-8.75, -8.03, 6.73], [-5.41, -0.01, 8.13], [-2.18, -0.0, 8.15], [-3.44, -0.0, 8.16], [-6.64, -8.03, 9.73], [-8.97, -5.35, 11.2], [-10.38, -8.03, 12.75], [-7.15, -8.03, 12.75], [-8.42, -8.03, 12.75], [-1.47, 0.0, 14.29], [-8.91, -8.03, 15.84], [-5.19, 0.0, 17.38], [-1.96, 0.0, 17.38], [-3.23, 0.0, 17.38], [-6.66, -8.03, 18.93], [-8.91, -5.35, 20.47], [-10.38, -8.03, 22.02], [-7.15, -8.03, 22.02], [-8.42, -8.03, 22.02], [-1.45, -0.0, 23.54], [-8.96, -8.03, 25.1], [-5.13, 0.0, 26.59], [-1.9, 0.02, 26.56], [-3.17, 0.01, 26.58], [-6.69, -8.02, 28.17], [-13.94, -2.68, 6.73], [-0.22, -0.01, 8.13], [-12.56, -5.36, 8.15], [-13.82, -5.36, 8.16], [-11.83, -2.68, 9.73], [-3.78, -5.35, 11.2], [-5.19, -8.03, 12.75], [-12.34, -2.68, 12.75], [-13.61, -2.68, 12.75], [-11.85, -5.35, 14.29], [-14.1, -2.68, 15.84], [-5.19, -10.7, 17.38], [-12.34, -5.35, 17.38], [-13.61, -5.35, 17.38], [-11.85, -2.68, 18.93], [-3.72, -5.35, 20.47], [-5.19, -8.03, 22.02], [-12.34, -2.68, 22.02], [-13.61, -2.68, 22.02], [-11.84, -5.35, 23.57], [-14.14, -2.66, 25.11], [-15.51, -5.34, 26.55], [-12.29, -5.34, 26.58], [-13.55, -5.34, 26.58], [-11.91, -2.66, 28.21], [-6.59, -3.55, 47.03], [-3.99, -2.66, 47.03], [-4.0, -7.12, 44.9], [-4.86, -4.45, 44.81], [-4.0, -2.66, 42.75], [-6.59, -3.56, 42.75], [-4.86, -4.45, 40.7], [-5.72, -1.77, 40.61], [-3.99, -2.66, 38.44], [-6.58, -3.55, 38.43], [-4.85, -4.45, 36.33], [-5.72, -1.77, 36.17], [-3.13, -5.34, 34.14], [-5.72, -6.23, 34.14], [-4.0, -7.12, 32.16], [-4.87, -4.45, 31.97], [-10.05, -1.77, 47.03], [-7.45, -0.88, 47.03], [-7.46, -5.34, 44.9], [-8.32, -2.67, 44.81], [-7.46, -0.88, 42.75], [-10.05, -1.77, 42.75], [-8.32, -2.66, 40.7], [-9.18, 0.01, 40.61], [-7.45, -0.88, 38.44], [-10.04, -1.77, 38.43], [-8.31, -2.67, 36.33], [-9.18, 0.01, 36.16], [-6.59, -3.56, 34.13], [-9.18, -4.45, 34.14], [-7.46, -5.34, 32.16], [-8.31, -2.66, 31.98], [-3.13, -5.34, 47.03], [-10.91, 0.9, 47.03], [-10.92, -3.56, 44.9], [-11.78, -0.88, 44.81], [-10.92, 0.91, 42.75], [-3.13, -5.34, 42.75], [-11.78, -0.88, 40.7], [-2.26, -3.56, 40.61], [-10.91, 0.9, 38.44], [-3.12, -5.34, 38.43], [-11.77, -0.88, 36.33], [-2.26, -3.56, 36.17], [-10.05, -1.77, 34.13], [-12.64, -2.66, 34.13], [-10.9, -3.57, 32.18], [-11.78, -0.89, 31.97], [-4.86, 0.01, 47.03], [-2.26, 0.9, 47.03], [-2.27, -3.56, 44.9], [-3.13, -0.88, 44.81], [-2.27, 0.91, 42.75], [-4.86, 0.01, 42.75], [-3.13, -0.88, 40.7], [-3.99, 1.8, 40.61], [-2.26, 0.9, 38.44], [-4.85, 0.01, 38.43], [-3.12, -0.88, 36.33], [-3.99, 1.79, 36.17], [-1.4, -1.77, 34.13], [-3.99, -2.66, 34.14], [-2.27, -3.57, 32.18], [-3.12, -0.89, 31.98], [-8.32, 1.8, 47.03], [-5.72, 2.69, 47.03], [-5.73, -1.77, 44.9], [-6.59, 0.9, 44.81], [-5.73, 2.69, 42.75], [-8.32, 1.8, 42.75], [-6.59, 0.9, 40.7], [-7.45, 3.58, 40.61], [-5.72, 2.69, 38.44], [-8.31, 1.8, 38.43], [-6.58, 0.9, 36.32], [-7.45, 3.58, 36.17], [-4.86, 0.01, 34.14], [-7.45, -0.88, 34.14], [-5.72, -1.77, 32.18], [-6.59, 0.9, 31.97], [-1.4, -1.77, 47.03], [-9.18, 4.47, 47.03], [-9.19, 0.01, 44.9], [-10.05, 2.69, 44.81], [-9.19, 4.47, 42.75], [-1.4, -1.77, 42.75], [-10.05, 2.69, 40.7], [-0.53, 0.01, 40.61], [-9.18, 4.47, 38.44], [-1.39, -1.77, 38.43], [-10.05, 2.69, 36.33], [-0.53, 0.01, 36.17], [-8.31, 1.79, 34.14], [-10.91, 0.9, 34.14], [-9.19, 0.01, 32.17], [-10.06, 2.68, 31.98], [-8.32, -7.12, 47.03], [-5.72, -6.23, 47.03], [-0.54, 0.01, 44.9], [-6.59, -8.02, 44.81], [-5.73, -6.23, 42.75], [-8.32, -7.12, 42.75], [-6.59, -8.02, 40.7], [-7.45, -5.34, 40.61], [-5.72, -6.23, 38.44], [-8.31, -7.12, 38.43], [-6.58, -8.02, 36.32], [-7.45, -5.34, 36.17], [-4.85, -8.91, 34.13], [-2.26, 0.9, 34.14], [-0.53, 0.01, 32.16], [-6.59, -8.02, 32.0], [-11.78, -5.34, 47.03], [-9.18, -4.45, 47.03], [-4.0, 1.8, 44.9], [-10.05, -6.23, 44.81], [-9.19, -4.45, 42.75], [-11.78, -5.34, 42.75], [-10.05, -6.23, 40.7], [-10.91, -3.56, 40.61], [-9.18, -4.45, 38.44], [-11.77, -5.34, 38.43], [-10.05, -6.24, 36.33], [-10.91, -3.56, 36.17], [-8.32, -7.13, 34.13], [-5.72, 2.69, 34.13], [-3.99, 1.78, 32.16], [-10.06, -6.25, 31.97], [-4.86, -8.91, 47.03], [-12.64, -2.66, 47.03], [-7.46, 3.58, 44.9], [-13.51, -4.45, 44.81], [-12.65, -2.66, 42.75], [-4.86, -8.91, 42.75], [-13.51, -4.45, 40.7], [-3.99, -7.12, 40.61], [-12.64, -2.66, 38.44], [-4.85, -8.91, 38.43], [-13.5, -4.45, 36.33], [-3.99, -7.13, 36.17], [-11.78, -5.34, 34.14], [-9.18, 4.47, 34.14], [-7.47, 3.58, 32.18], [-13.5, -4.44, 31.98]], "relaxed_positions_A": [[-8.75, -2.68, 6.73], [-10.6, -5.36, 8.13], [-7.37, -5.36, 8.15], [-8.63, -5.36, 8.16], [-6.64, -2.68, 9.73], [-8.97, 0.0, 11.2], [-10.38, -2.68, 12.75], [-7.15, -2.68, 12.75], [-8.42, -2.68, 12.75], [-6.66, -5.35, 14.29], [-8.91, -2.68, 15.84], [-10.38, -5.35, 17.38], [-7.15, -5.35, 17.38], [-8.42, -5.35, 17.38], [-6.66, -2.68, 18.93], [-8.91, 0.0, 20.47], [-10.38, -2.68, 22.02], [-7.15, -2.68, 22.02], [-8.42, -2.68, 22.02], [-6.65, -5.35, 23.56], [-8.92, -2.66, 25.13], [-10.32, -5.34, 26.64], [-7.09, -5.35, 26.63], [-8.36, -5.34, 26.65], [-6.73, -2.7, 28.33], [-8.75, 2.68, 6.73], [-10.6, -0.01, 8.13], [-7.37, -0.0, 8.15], [-8.63, -0.0, 8.16], [-6.64, 2.67, 9.73], [-14.16, -5.35, 11.2], [-10.38, 2.68, 12.75], [-7.15, 2.68, 12.75], [-8.42, 2.68, 12.75], [-6.66, 0.0, 14.29], [-8.91, 2.68, 15.84], [-10.38, 0.0, 17.38], [-7.15, 0.0, 17.38], [-8.42, 0.0, 17.38], [-6.66, 2.68, 18.93], [-14.1, -5.35, 20.47], [-10.38, 2.68, 22.02], [-7.15, 2.68, 22.02], [-8.42, 2.68, 22.02], [-6.65, -0.0, 23.57], [-8.91, 2.68, 25.13], [-10.32, 0.01, 26.66], [-7.09, 0.0, 26.66], [-8.36, 0.01, 26.68], [-6.7, 2.67, 28.34], [-3.56, -2.68, 6.73], [-5.41, -5.36, 8.13], [-12.56, -0.0, 8.15], [-3.44, -5.36, 8.16], [-1.45, -2.68, 9.73], [-3.78, 0.0, 11.2], [-5.19, -2.68, 12.75], [-1.96, -2.68, 12.75], [-3.23, -2.68, 12.75], [-11.85, 0.0, 14.29], [-3.72, -2.68, 15.84], [-5.19, -5.35, 17.38], [-12.34, 0.0, 17.38], [-3.23, -5.35, 17.38], [-1.47, -2.68, 18.93], [-3.72, 0.0, 20.47], [-5.19, -2.68, 22.02], [-1.96, -2.68, 22.02], [-3.23, -2.68, 22.02], [-11.84, 0.0, 23.57], [-3.72, -2.67, 25.13], [-5.13, -5.36, 26.63], [-12.28, 0.01, 26.65], [-3.17, -5.35, 26.66], [-1.51, -2.64, 28.35], [-8.75, -8.03, 6.73], [-5.41, -0.01, 8.13], [-2.18, -0.0, 8.15], [-3.44, -0.0, 8.16], [-6.64, -8.03, 9.73], [-8.97, -5.35, 11.2], [-10.38, -8.03, 12.75], [-7.15, -8.03, 12.75], [-8.42, -8.03, 12.75], [-1.47, 0.0, 14.29], [-8.91, -8.03, 15.84], [-5.19, 0.0, 17.38], [-1.96, 0.0, 17.38], [-3.23, 0.0, 17.38], [-6.66, -8.03, 18.93], [-8.91, -5.35, 20.47], [-10.38, -8.03, 22.02], [-7.15, -8.03, 22.02], [-8.42, -8.03, 22.02], [-1.46, 0.0, 23.56], [-8.92, -8.02, 25.12], [-5.13, 0.01, 26.65], [-1.9, 0.01, 26.64], [-3.17, 0.01, 26.66], [-6.75, -8.02, 28.3], [-13.94, -2.68, 6.73], [-0.22, -0.01, 8.13], [-12.56, -5.36, 8.15], [-13.82, -5.36, 8.16], [-11.83, -2.68, 9.73], [-3.78, -5.35, 11.2], [-5.19, -8.03, 12.75], [-12.34, -2.68, 12.75], [-13.61, -2.68, 12.75], [-11.85, -5.35, 14.29], [-14.1, -2.68, 15.84], [-5.19, -10.7, 17.38], [-12.34, -5.35, 17.38], [-13.61, -5.35, 17.38], [-11.85, -2.68, 18.93], [-3.72, -5.35, 20.47], [-5.19, -8.03, 22.02], [-12.34, -2.68, 22.02], [-13.61, -2.68, 22.02], [-11.84, -5.35, 23.56], [-14.1, -2.67, 25.12], [-15.51, -5.35, 26.65], [-12.28, -5.34, 26.64], [-13.55, -5.35, 26.66], [-11.96, -2.65, 28.34], [-6.6, -3.56, 47.04], [-4.0, -2.67, 47.03], [-4.0, -7.13, 44.9], [-4.86, -4.45, 44.81], [-4.0, -2.67, 42.75], [-6.59, -3.56, 42.75], [-4.86, -4.45, 40.7], [-5.73, -1.78, 40.61], [-3.99, -2.67, 38.44], [-6.59, -3.56, 38.43], [-4.86, -4.45, 36.29], [-5.72, -1.77, 36.16], [-3.13, -5.35, 34.1], [-5.72, -6.23, 34.11], [-3.99, -7.12, 32.13], [-4.86, -4.45, 31.92], [-10.06, -1.77, 47.04], [-7.46, -0.88, 47.03], [-7.46, -5.34, 44.9], [-8.32, -2.67, 44.81], [-7.46, -0.88, 42.75], [-10.05, -1.78, 42.75], [-8.32, -2.67, 40.7], [-9.19, 0.01, 40.61], [-7.45, -0.88, 38.44], [-10.05, -1.77, 38.43], [-8.32, -2.67, 36.28], [-9.18, 0.01, 36.16], [-6.59, -3.56, 34.1], [-9.18, -4.45, 34.11], [-7.46, -5.34, 32.12], [-8.32, -2.66, 31.94], [-3.14, -5.34, 47.04], [-10.92, 0.9, 47.03], [-10.92, -3.56, 44.9], [-11.78, -0.88, 44.81], [-10.92, 0.9, 42.75], [-3.13, -5.34, 42.75], [-11.78, -0.88, 40.7], [-2.27, -3.56, 40.61], [-10.91, 0.9, 38.44], [-3.13, -5.34, 38.43], [-11.78, -0.88, 36.28], [-2.26, -3.56, 36.16], [-10.05, -1.77, 34.1], [-12.64, -2.67, 34.1], [-10.91, -3.56, 32.14], [-11.78, -0.89, 31.93], [-4.87, 0.01, 47.04], [-2.27, 0.9, 47.03], [-2.27, -3.56, 44.9], [-3.13, -0.88, 44.81], [-2.27, 0.9, 42.75], [-4.86, 0.01, 42.75], [-3.13, -0.88, 40.7], [-4.0, 1.79, 40.61], [-2.26, 0.9, 38.44], [-4.86, 0.01, 38.43], [-3.13, -0.88, 36.29], [-3.99, 1.79, 36.16], [-1.4, -1.77, 34.1], [-3.99, -2.67, 34.11], [-2.27, -3.56, 32.15], [-3.12, -0.89, 31.91], [-8.33, 1.79, 47.04], [-5.73, 2.68, 47.03], [-5.73, -1.78, 44.9], [-6.59, 0.9, 44.81], [-5.73, 2.69, 42.75], [-8.32, 1.79, 42.75], [-6.59, 0.9, 40.7], [-7.46, 3.58, 40.61], [-5.72, 2.68, 38.44], [-8.32, 1.79, 38.43], [-6.59, 0.9, 36.28], [-7.45, 3.58, 36.16], [-4.86, 0.01, 34.1], [-7.46, -0.88, 34.1], [-5.72, -1.77, 32.14], [-6.59, 0.9, 31.93], [-1.41, -1.77, 47.04], [-9.19, 4.47, 47.03], [-9.19, 0.01, 44.9], [-10.05, 2.68, 44.81], [-9.19, 4.47, 42.75], [-1.4, -1.78, 42.75], [-10.05, 2.68, 40.7], [-0.54, 0.01, 40.61], [-9.18, 4.47, 38.44], [-1.4, -1.77, 38.43], [-10.05, 2.69, 36.28], [-0.53, 0.01, 36.16], [-8.32, 1.79, 34.1], [-10.91, 0.9, 34.1], [-9.19, 0.01, 32.1], [-10.05, 2.68, 31.93], [-8.33, -7.13, 47.04], [-5.73, -6.24, 47.03], [-0.54, 0.01, 44.9], [-6.59, -8.02, 44.81], [-5.73, -6.23, 42.75], [-8.32, -7.13, 42.75], [-6.59, -8.02, 40.7], [-7.46, -5.34, 40.61], [-5.72, -6.23, 38.44], [-8.32, -7.13, 38.43], [-6.59, -8.02, 36.28], [-7.45, -5.34, 36.16], [-4.85, -8.91, 34.1], [-2.26, 0.9, 34.1], [-0.53, 0.01, 32.11], [-6.59, -8.02, 31.98], [-11.79, -5.34, 47.04], [-9.19, -4.45, 47.03], [-4.0, 1.79, 44.9], [-10.05, -6.24, 44.81], [-9.19, -4.45, 42.75], [-11.78, -5.34, 42.75], [-10.05, -6.24, 40.7], [-10.92, -3.56, 40.61], [-9.18, -4.45, 38.44], [-11.78, -5.34, 38.43], [-10.05, -6.24, 36.29], [-10.91, -3.56, 36.16], [-8.32, -7.13, 34.1], [-5.72, 2.68, 34.11], [-3.99, 1.79, 32.13], [-10.05, -6.24, 31.92], [-4.87, -8.91, 47.04], [-12.65, -2.67, 47.03], [-7.46, 3.58, 44.9], [-13.51, -4.45, 44.81], [-12.65, -2.67, 42.75], [-4.86, -8.91, 42.75], [-13.51, -4.45, 40.7], [-4.0, -7.13, 40.61], [-12.64, -2.67, 38.44], [-4.86, -8.91, 38.43], [-13.51, -4.45, 36.29], [-3.99, -7.13, 36.16], [-11.78, -5.34, 34.1], [-9.19, 4.47, 34.11], [-7.46, 3.58, 32.15], [-13.5, -4.45, 31.91]], "largest_force_eV_per_A": 0.059}, "notes_on_the_results": {"warnings": ["The slab of Rb₂PtC₂ carries a field, by which its levels are put 0.15 eV higher at the interface than in its middle. The values are less sure for that."]}, "run_times": ["structure search with the learned potential PET-MAD and D3 (269 atoms): 493 s on 16 vCPUs (Intel Xeon).", "r²SCAN+rVV10 potentials and edges of a bulk crystal in our DFT code (5 atoms): 4 s on 16 vCPUs (AMD EPYC).", "HSE06 band edges of a bulk crystal in our DFT code (5 atoms): 6 s on 16 vCPUs (AMD EPYC).", "r²SCAN+rVV10 relaxation of a slab in our DFT code, 5 runs (125 to 269 atoms): 83 to 3,333 s each on 16 vCPUs (Intel Xeon).", "r²SCAN+rVV10 single point of a slab in our DFT code, 2 runs (269 atoms): 740 to 873 s each on 60 vCPUs (Intel Xeon).", "r²SCAN+rVV10 single point of a slab in our DFT code, 3 runs (125 to 144 atoms): 88 to 444 s each on 16 vCPUs (Intel Xeon)."]}